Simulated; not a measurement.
{"series": "Single impacts of Ar at 15 eV on amorphous Al₂O₃, along the normal, aimed at a point 0.1 Å from the highest atom", "what_changes": "the surface's ending or coverage, and with it the atoms at the aim", "about": "These values are gathered from the members' own records, and the series may have further members that aren't given here. A pair of members is compared in the methods that have both. The methods disagree on it if two put it in opposite orders, each by more than any stated margin, and it's otherwise too close to tell if one is within that margin. Signs are counted likewise. A percentage is null where the mean size is within the margin. Agreement between methods doesn't show that they're right.", "quantities": [{"quantity": "the share of its energy that the projectile takes away, in %", "methods_and_checks": ["Each value is from one trajectory of a neutral atom into a slab at rest, by Born–Oppenheimer dynamics in VASP in the functional that is named. It hasn't been checked against measurements. The periodic cells are small, which can change what leaves and the damage. Such cells were tested against much larger ones with Ar, on a learned potential. Where either cell lost an atom off its top, both lost as many in about 70%. The counts of broken bonds differed by 28% of their mean. Bonds are judged by distance."], "members": [{"member": "a rearranged form of amorphous Al₂O₃ with F", "note": "In r²SCAN: The Ar is reflected, and keeps 0.31 eV (2.0% of its energy). Nothing else leaves within 452 fs. Once relaxed, atoms of the slab that have moved by over 1 Å: 1 Al and 1 F (the deepest began level with the host's top). The furthest move is 2.74 Å. Bonds between its remaining atoms that are broken: 2 Al–F. New ones: 2 Al–F (1.70 to 1.80 Å). Its own record lists a doubt.", "r²SCAN": 2.0}, {"member": "bare amorphous Al₂O₃", "note": "In r²SCAN: The Ar is reflected, and keeps 0.15 eV (1.0% of its energy). Nothing else leaves within 376 fs. Once relaxed, atoms of the slab that have moved by over 1 Å: 1 Al and 3 O (the deepest began 2.6 Å beneath the host's top). The furthest move is 2.74 Å. Bonds between its remaining atoms that are broken: 3 Al–O. New ones: 6 Al–O (1.79 to 2.06 Å). Its own record lists a doubt.", "r²SCAN": 1.0}]}, {"quantity": "the projectile's greatest depth beneath the top layer of Al atoms, in Å", "methods_and_checks": ["Each value is from one trajectory of a neutral atom into a slab at rest, by Born–Oppenheimer dynamics in VASP in the functional that is named. It hasn't been checked against measurements. That layer's height is the one above which the slab at rest has about one such atom per 30 Å²."], "members": [{"member": "a rearranged form of amorphous Al₂O₃ with F", "note": "Its highest Al, which is bonded to 3 O and 1 F, lies 0.9 Å above that layer, and its highest atom of any kind 2.3 Å. Its own record lists a doubt.", "r²SCAN": -1.73}, {"member": "bare amorphous Al₂O₃", "note": "Its highest Al, which is bonded to 3 O, lies 0.8 Å above that layer, and its highest atom of any kind 1.3 Å. Its own record lists a doubt.", "r²SCAN": -1.77}]}, {"quantity": "the greatest kinetic energy of any of the slab's atoms, in eV", "methods_and_checks": ["Each value is from one trajectory of a neutral atom into a slab at rest, by Born–Oppenheimer dynamics in VASP in the functional that is named. It hasn't been checked against measurements."], "members": [{"member": "a rearranged form of amorphous Al₂O₃ with F", "note": "Its own record lists a doubt.", "r²SCAN": 8.91}, {"member": "bare amorphous Al₂O₃", "note": "Its own record lists a doubt.", "r²SCAN": 7.44}]}, {"quantity": "the potential energy at the step with the greatest force on the projectile, in eV", "methods_and_checks": ["Single points in VASP on structures from one r²SCAN trajectory for each member, counted from the slab at rest and the projectile far away. All the methods share those structures, and what an impact leaves is partly chance, so their agreement doesn't make a jump between members a trend. No such energy has been checked against a measurement."], "members": [{"member": "a rearranged form of amorphous Al₂O₃ with F", "note": "Its own record lists a doubt.", "r²SCAN": 6.16, "r²SCAN+rVV10": 6.09, "PBEsol": 5.83, "RPBE": 6.45}, {"member": "bare amorphous Al₂O₃", "note": "Its own record lists a doubt.", "r²SCAN": 5.46, "r²SCAN+rVV10": 5.37, "PBEsol": 5.13, "RPBE": 5.79, "HSE06": 5.45}], "agreement": {"margin": 0.2, "all methods": {"on_each_member's_sign": {"agree": 2, "disagree": 0}, "on_each_pair's_order": {"agree": 1, "disagree": 0}}, "r²SCAN+rVV10 against r²SCAN": {"on_each_member's_sign": {"agree": 2, "disagree": 0}, "on_each_pair's_order": {"agree": 1, "disagree": 0}, "mean_difference": -0.08, "mean_absolute_difference_as_percent_of_the_mean_size": 1.4, "mean_absolute_difference_in_changes_between_members_as_percent_of_their_mean_size": 2.9}, "PBEsol against r²SCAN": {"on_each_member's_sign": {"agree": 2, "disagree": 0}, "on_each_pair's_order": {"agree": 1, "disagree": 0}, "mean_difference": -0.33, "mean_absolute_difference_as_percent_of_the_mean_size": 5.7, "mean_absolute_difference_in_changes_between_members_as_percent_of_their_mean_size": 0.0}, "RPBE against r²SCAN": {"on_each_member's_sign": {"agree": 2, "disagree": 0}, "on_each_pair's_order": {"agree": 1, "disagree": 0}, "mean_difference": 0.31, "mean_absolute_difference_as_percent_of_the_mean_size": 5.3, "mean_absolute_difference_in_changes_between_members_as_percent_of_their_mean_size": 5.7}}}, {"quantity": "the lasting energy of the relaxed slab and of all that left it, in eV", "methods_and_checks": ["Single points in VASP on structures from one r²SCAN trajectory for each member, counted from the slab at rest and the projectile far away. All the methods share those structures, and what an impact leaves is partly chance, so their agreement doesn't make a jump between members a trend. No such energy has been checked against a measurement. The periodic cells are small, which can change what leaves and the damage. Such cells were tested against much larger ones with Ar, on a learned potential. Where either cell lost an atom off its top, both lost as many in about 70%. The counts of broken bonds differed by 28% of their mean. Bonds are judged by distance."], "members": [{"member": "a rearranged form of amorphous Al₂O₃ with F", "note": "Its own record lists a doubt.", "r²SCAN": 1.36, "r²SCAN+rVV10": 1.34, "PBEsol": 1.26, "RPBE": 1.25}, {"member": "bare amorphous Al₂O₃", "note": "Its own record lists a doubt.", "r²SCAN": 1.88, "r²SCAN+rVV10": 1.82, "PBEsol": 1.65, "RPBE": 1.95}], "agreement": {"margin": 0.3, "all methods": {"on_each_member's_sign": {"agree": 2, "disagree": 0}, "on_each_pair's_order": {"agree": 1, "disagree": 0}}, "r²SCAN+rVV10 against r²SCAN": {"on_each_member's_sign": {"agree": 2, "disagree": 0}, "on_each_pair's_order": {"agree": 1, "disagree": 0}, "mean_difference": -0.04, "mean_absolute_difference_as_percent_of_the_mean_size": 2.5, "mean_absolute_difference_in_changes_between_members_as_percent_of_their_mean_size": 7.7}, "PBEsol against r²SCAN": {"on_each_member's_sign": {"agree": 2, "disagree": 0}, "on_each_pair's_order": {"agree": 1, "disagree": 0}, "mean_difference": -0.165, "mean_absolute_difference_as_percent_of_the_mean_size": 10.2, "mean_absolute_difference_in_changes_between_members_as_percent_of_their_mean_size": 25.0}, "RPBE against r²SCAN": {"on_each_member's_sign": {"agree": 2, "disagree": 0}, "on_each_pair's_order": {"agree": 1, "disagree": 0}, "mean_difference": -0.02, "mean_absolute_difference_as_percent_of_the_mean_size": 5.6, "mean_absolute_difference_in_changes_between_members_as_percent_of_their_mean_size": 34.6}}}]}